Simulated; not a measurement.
{"material": "Cc Cu₂SiSe₃(010) on Fm-3m AgCl(110)", "family": "junctions of semiconductors and insulators", "design": {"substrate": "AgCl", "film": "Cu2SiSe3", "fit": 1}, "method": "One abrupt interface between two stoichiometric slabs in vacuum, at 0 K, with the film strained to the substrate. Indices are on the axes of each space group's standard setting. Each crystal was relaxed beforehand in r²SCAN+rVV10 in VASP. The learned potential PET-MAD ranked its faces and endings, and with D3 chose the arrangement, and but for magnetic metals and some other magnets set the film's thinning and inner displacements and each slab's far face, which DFT holds as they are. r²SCAN+rVV10 in our DFT code (PAW, 480 eV, dipole correction) relaxed up to 6 Å on each side of the interface, and the same atoms of each slab alone, for up to three pairs of endings. The values are those of the pair with the highest work of separation less the cost of its two cuts, which is the potential's less what the bare slabs gain in DFT. Band edges are those of the unstrained bulk crystals in HSE06, plus any spin–orbit shift from r²SCAN in VASP, lined up by the atoms' potentials in each slab's middle, and followed to the interface along any field there.", "check_against_measurements": {"summary": "The valence offsets were compared with published measurements on 103 pairs, whatever face was measured, and the conduction offsets on 40, many of them derived from measured gaps. They were 0.91 and 0.93 eV off (root mean square). Half of the valence offsets were within 0.38 eV, but 19 missed by over 1 eV, and the worst by 3.9 eV. Sorted afterwards, those with a face that is said to be made neutral by a partly filled plane, or with a warning of a field, did no better than predicting no change, and those with a gap of over 6 eV were about 1.2 eV off. The work and the dipole are unchecked. About a fifth of the library was added after this comparison: most of its magnets, ordered alloys and semimetals, every crystal of over 24 atoms, and those with Pr, Nd or a noble gas.", "properties": {"valence offset": {"bar": "missed, with a mean error in a change of 0.92 eV, against a bar of 0.35 and 1.76 for predicting no change", "least_change_taken_as_resolved": "0.95 eV"}, "conduction offset": {"bar": "missed, with a mean error in a change of 0.70 eV, against a bar of 0.35 and 1.42 for predicting no change", "least_change_taken_as_resolved": "0.95 eV"}}}, "known_limit": "Our DFT code often warns that a k-mesh, which is shifted off Γ, lacks the crystal's symmetry. For 107 bulk crystals with that warning, the HSE06 gaps were within 0.1 eV of VASP's. Its effect on the slabs is untested.", "warnings": ["Nothing tests how far the two crystals would react in time, or whether this interface could be grown. Other faces, endings or oxygen contents can give very different values."], "caution": "Some of these results are doubtful; see the notes after them.", "substrate": {"formula": "AgCl", "space_group": "Fm-3m", "lattice_lengths_A": [5.502, 5.502, 5.502], "face": "(110)", "cells_in_the_ending": 1, "outer_planes_before_relaxing": "AgCl, AgCl at 1.9 Å", "on_the_relaxed_bare_face": "each element's outermost atom lies at a depth of 0.0 Å for Cl and 0.7 Å for Ag", "hse06_gap_eV": 2.36, "r2scan_rvv10_gap_without_spin_orbit_coupling_eV": 1.42, "spin_orbit_coupling_included": true, "bare_ionisation_energy_eV": 6.99, "bare_electron_affinity_eV": 4.63}, "film": {"formula": "Cu2SiSe3", "space_group": "Cc", "lattice_lengths_A": [6.653, 11.686, 6.659], "face": "(010)", "cells_in_the_ending": 1, "outer_planes_before_relaxing": "CuSiSe₂, Cu₂Se₂ at 2.0 Å", "on_the_relaxed_bare_face": "each element's outermost atom lies at a depth of 0.0 Å for Se, 0.9 Å for Si and 0.9 Å for Cu", "note": "The lattice lengths are the unstrained crystal's, and the bare levels the strained film's.", "hse06_gap_eV": 1.41, "r2scan_rvv10_gap_without_spin_orbit_coupling_eV": 0.71, "spin_orbit_coupling_included": true, "bare_ionisation_energy_eV": 5.51, "bare_electron_affinity_eV": 4.1}, "fit": "1 cell of Cu₂SiSe₃(010) on 2 of AgCl(110), with [001] along [1-1-2], in 42.8 Å² and 96 atoms; the film is strained by +1.9% and +0.0% in the plane and −0.8% along its normal", "values": {"valence_offset_eV": 1.78, "conduction_offset_eV": 0.84, "work_of_separation_J_per_m2": 0.82, "shortest_distance_across_A": 2.18, "interface_dipole_eV": 0.3, "alignment": "staggered (type II), with the lower conduction edge in AgCl and the higher valence edge in Cu₂SiSe₃"}, "standard_errors": {"valence_offset_eV": 0.2, "conduction_offset_eV": 0.2, "interface_dipole_eV": 0.2}, "definitions": {"valence_offset_eV": "The film's valence edge less the substrate's.", "conduction_offset_eV": "The film's conduction edge less the substrate's.", "work_of_separation_J_per_m2": "The energy to part the interface into two relaxed slabs, with the film still strained.", "shortest_distance_across_A": "The shortest distance between an atom of the substrate and one of the film.", "interface_dipole_eV": "How far joining raises the film's levels against the substrate's, from where a common vacuum level puts them.", "standard_errors": "Rough allowances for tied endings, a field in a slab, charge in r²SCAN's bands or a semimetal's gap on the k-mesh. They aren't statistical, and leave out the method's own error."}, "search": ["the learned potential PET-MAD, with D3's dispersion, relaxed 32 placings, and has a work of separation of 0.83 J/m² for this one", "AgCl ends, before relaxing and in one cell of its face, in AgCl, AgCl at 1.9 Å", "Cu₂SiSe₃ ends, before relaxing and in one cell of its face, in CuSiSe₂, Cu₂Se₂ at 2.0 Å"], "other_endings": [], "bonding": "shortest distance across 2.18 Å (Si–Cl, the film's atom first); contacts within 1.17 times their covalent radii and 0.7 Å of both atoms' shortest: Si–Cl 2.3 per nm² at 2.18 Å, Se–Ag 4.7 per nm² at 2.57–2.60 Å, Cu–Cl 2.3 per nm² at 2.71 Å, Cu–Ag 2.3 per nm² at 2.87 Å", "structure": {"cell_A": [[3.891, 5.502, 0.0], [-3.891, 5.502, 0.0], [0.0, 0.0, 60.48]], "symbols": "Ag Cl Ag Cl Ag Cl Ag Cl Ag Cl Ag Cl Ag Cl Ag Cl Ag Cl Ag Cl Ag Cl Ag Cl Ag Cl Ag Cl Ag Cl Ag Cl Ag Cl Ag Cl Ag Cl Ag Cl Ag Cl Ag Cl Ag Cl Ag Cl Se Se Si Cu Se Cu Cu Se Cu Si Se Se Se Se Si Cu Se Cu Cu Se Cu Si Se Se Se Se Si Cu Se Cu Cu Se Cu Si Se Se Se Se Si Cu Se Cu Cu Se Cu Si Se Se", "substrate_atoms": 48, "positions_from_the_learned_potential_A": [[1.94, 2.77, 7.97], [-1.94, 5.52, 7.64], [0.01, 0.02, 9.53], [-0.0, 2.77, 9.76], [1.94, 2.75, 11.71], [-1.94, 5.51, 11.62], [0.0, 0.0, 13.61], [0.0, 2.75, 13.61], [1.95, 2.75, 15.55], [-1.95, 5.5, 15.55], [0.0, 0.0, 17.5], [0.0, 2.75, 17.5], [1.95, 2.75, 19.44], [-1.95, 5.5, 19.44], [0.0, 0.0, 21.39], [0.0, 2.75, 21.39], [1.95, 2.75, 23.33], [-1.95, 5.5, 23.33], [-3.81, 5.53, 25.26], [-0.04, 2.74, 25.31], [1.38, 2.76, 27.57], [-1.65, 5.7, 27.23], [-3.77, 5.64, 28.93], [-0.81, 2.64, 29.26], [-1.95, 2.77, 7.97], [1.95, 5.52, 7.64], [0.01, 5.52, 9.53], [-0.0, 8.27, 9.76], [1.94, 8.25, 11.71], [1.95, 5.51, 11.62], [0.0, 5.5, 13.61], [-0.0, 8.25, 13.61], [-1.95, 2.75, 15.55], [1.95, 5.5, 15.55], [0.0, 5.5, 17.5], [-0.0, 8.25, 17.5], [-1.95, 2.75, 19.44], [1.95, 5.5, 19.44], [0.0, 5.5, 21.39], [-0.0, 8.25, 21.39], [-1.95, 2.75, 23.33], [1.95, 5.5, 23.33], [0.07, 5.5, 25.2], [0.01, 8.29, 25.36], [1.54, 8.33, 27.31], [2.1, 5.33, 27.19], [0.15, 5.27, 29.1], [-0.76, 8.05, 29.74], [-0.79, 7.91, 52.84], [-0.62, 2.47, 52.7], [-2.64, 6.99, 52.01], [1.22, 7.08, 51.88], [-2.67, 5.15, 50.75], [-0.7, 9.12, 50.77], [-0.7, 3.73, 50.64], [1.27, 5.15, 50.52], [-2.55, 6.48, 48.76], [1.14, 6.48, 48.72], [-0.62, 7.9, 48.69], [-0.75, 2.33, 48.64], [1.2, 5.07, 46.81], [-2.58, 5.16, 46.75], [-0.82, 3.75, 46.75], [-0.61, 9.25, 46.72], [-0.68, 2.42, 44.92], [1.27, 6.53, 44.88], [-2.62, 6.53, 44.78], [-0.68, 7.93, 44.74], [-0.61, 3.75, 42.93], [-0.81, 9.25, 42.91], [1.32, 5.16, 42.91], [-2.69, 5.08, 42.85], [-0.74, 7.82, 41.01], [-0.63, 2.41, 40.95], [-2.76, 6.5, 40.95], [1.33, 6.5, 40.93], [-2.63, 5.18, 39.12], [-0.68, 9.29, 39.09], [-0.67, 3.78, 38.98], [1.26, 5.18, 38.95], [-2.56, 6.5, 37.14], [1.13, 6.5, 37.12], [-0.63, 7.91, 37.12], [-0.74, 2.33, 37.06], [1.21, 5.07, 35.23], [-2.58, 5.16, 35.18], [-0.81, 3.75, 35.14], [-0.61, 9.25, 35.14], [-0.68, 2.44, 33.31], [1.26, 6.59, 33.35], [-2.66, 6.5, 33.19], [-0.73, 7.88, 33.21], [-0.65, 4.0, 31.49], [-0.69, 9.32, 31.48], [1.41, 5.21, 31.37], [-2.73, 5.11, 31.23]], "relaxed_positions_A": [[1.94, 2.77, 7.97], [-1.94, 5.52, 7.64], [0.01, 0.02, 9.53], [-0.0, 2.77, 9.76], [1.94, 2.75, 11.71], [-1.94, 5.51, 11.62], [0.0, 0.0, 13.61], [0.0, 2.75, 13.61], [1.95, 2.75, 15.55], [-1.95, 5.5, 15.55], [0.0, 0.0, 17.5], [0.0, 2.75, 17.5], [1.95, 2.75, 19.44], [-1.95, 5.5, 19.44], [0.0, 0.0, 21.39], [0.0, 2.75, 21.39], [1.95, 2.75, 23.33], [-1.95, 5.5, 23.33], [-3.81, 5.53, 25.27], [-0.0, 2.73, 25.28], [1.33, 2.78, 27.6], [-1.67, 5.71, 27.19], [-3.77, 5.68, 28.93], [-0.82, 2.66, 29.22], [-1.95, 2.77, 7.97], [1.95, 5.52, 7.64], [0.01, 5.52, 9.53], [-0.0, 8.27, 9.76], [1.94, 8.25, 11.71], [1.95, 5.51, 11.62], [0.0, 5.5, 13.61], [0.0, 8.25, 13.61], [-1.95, 2.75, 15.55], [1.95, 5.5, 15.55], [0.0, 5.5, 17.5], [0.0, 8.25, 17.5], [-1.95, 2.75, 19.44], [1.95, 5.5, 19.44], [0.0, 5.5, 21.39], [0.0, 8.25, 21.39], [-1.95, 2.75, 23.33], [1.95, 5.5, 23.33], [0.09, 5.5, 25.22], [0.04, 8.29, 25.31], [1.45, 8.34, 27.35], [2.11, 5.31, 27.18], [0.1, 5.3, 29.09], [-0.75, 8.04, 29.7], [-0.79, 7.89, 52.83], [-0.62, 2.45, 52.7], [-2.64, 6.98, 52.01], [1.21, 7.07, 51.88], [-2.68, 5.14, 50.74], [-0.7, 9.11, 50.76], [-0.71, 3.72, 50.64], [1.27, 5.13, 50.52], [-2.56, 6.47, 48.76], [1.14, 6.46, 48.72], [-0.63, 7.89, 48.68], [-0.75, 2.31, 48.64], [1.2, 5.06, 46.8], [-2.58, 5.15, 46.74], [-0.82, 3.73, 46.74], [-0.62, 9.23, 46.72], [-0.69, 2.41, 44.91], [1.26, 6.52, 44.88], [-2.62, 6.52, 44.77], [-0.69, 7.91, 44.74], [-0.62, 3.73, 42.93], [-0.82, 9.23, 42.91], [1.32, 5.15, 42.91], [-2.69, 5.06, 42.85], [-0.75, 7.81, 41.01], [-0.63, 2.4, 40.95], [-2.77, 6.48, 40.95], [1.33, 6.48, 40.93], [-2.63, 5.16, 39.12], [-0.68, 9.27, 39.08], [-0.68, 3.77, 38.98], [1.26, 5.16, 38.94], [-2.56, 6.48, 37.14], [1.13, 6.48, 37.11], [-0.63, 7.9, 37.11], [-0.75, 2.31, 37.05], [1.21, 5.06, 35.22], [-2.59, 5.15, 35.16], [-0.82, 3.74, 35.15], [-0.62, 9.24, 35.14], [-0.68, 2.42, 33.31], [1.25, 6.56, 33.32], [-2.67, 6.48, 33.18], [-0.73, 7.87, 33.2], [-0.64, 4.03, 31.55], [-0.69, 9.3, 31.47], [1.42, 5.21, 31.32], [-2.73, 5.11, 31.22]], "largest_force_eV_per_A": 0.012}, "notes_on_the_results": {"warnings": ["In r²SCAN's narrower gaps the two crystals' bands overlap, so charge that passes between them may make the offsets too small.", "Alone, the slab of AgCl has rearranged, moving an atom of Ag by 1.5 Å. Its bare levels are that slab's, and the work is measured against it."]}, "run_times": ["structure search with the learned potential PET-MAD and D3 (96 atoms): 174 s on 16 vCPUs (AMD EPYC).", "r²SCAN+rVV10 potentials and edges of a bulk crystal in our DFT code, 2 runs (2 to 12 atoms): 7 to 14 s each on 16 vCPUs (AMD EPYC, Intel Xeon).", "HSE06 band edges of a bulk crystal in our DFT code, 2 runs (2 to 12 atoms): 9 to 31 s each on 16 vCPUs (AMD EPYC, Intel Xeon).", "r²SCAN+rVV10 relaxation of a slab in our DFT code, 3 runs (48 to 96 atoms): 51 to 571 s each on 16 vCPUs (AMD EPYC).", "r²SCAN+rVV10 single point of a slab in our DFT code, 3 runs (48 to 96 atoms): 27 to 366 s each on 16 vCPUs (AMD EPYC, Intel Xeon)."]}